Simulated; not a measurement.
{"property": "nucleation of a metal on a surface: a small cluster, flat against heaped", "metal": "Au", "atoms": 2, "substrate": "bare TiN(111), ending in Ti", "series": ["Au clusters on bare TiN(111), ending in Ti, by the number of atoms", "Clusters of 2 atoms on bare TiN(111), ending in Ti, by the metal", "Clusters of 2 Au atoms, by the substrate"], "slab": "The slab was cut from the bulk crystal, with 7 atomic layers, of which 4 are Ti. The lowest 3 are held at the bulk's places. A held layer of O covers its back. Its cell has 96 atoms. This slab's lowest state is magnetic in r²SCAN+rVV10, and more weakly so in RPBE, which wasn't checked against a measurement.", "method": "Plane-wave PAW DFT, with a dipole correction, a 3×3 k-mesh and 0.15 eV of Gaussian smearing, from which the energies are extrapolated to none. PBEsol (cutoff 510 eV) chose the structures. r²SCAN+rVV10 (570 eV) and RPBE (510 eV) relaxed those again wherever they give a value, with no wider search. All are on r²SCAN+rVV10's lattice. In the DFT code each final energy had a search for lower electronic states with collinear spins, which doesn't try every magnetic order. There is no spin–orbit, zero-point or thermal term, and no vibrations were calculated. The free atom is in each method's lowest state, which needn't be the real atom's.", "search": "The learned potentials PET-MAD-S v1.6.0 and PET-OMat-S v1.0.0 (with D3) and a third one relaxed 350 random, grown and altered starts, and any that split or came within 4.3 Å of its periodic image was dropped. PBEsol at 450 eV on a 2×2 k-mesh shifted off Γ began to relax 10 of their low structures, and went on with 5, of which 3 had the full settings. A potential also chose some of the relaxations' steps, but every structure here ends on DFT's own forces (at most 0.06 eV/Å, or 0.08 in the other relaxed methods).", "definitions": "A cluster is heaped if an atom sits on top of others, or stands over 1.2 Å above one and clearly further from the slab, so an upright one counts. Any other is called flat, and can be tilted, puckered or even three-dimensional. Either may be a saddle. One under which a bond of the slab has parted counts apart, as reacted. Reactions, alloying and defects weren't searched for. But for their difference, the energies are of the lower of flat and heaped, and a positive binding is a gain.", "known_errors": "This method missed our own marks against measurements. In r²SCAN+rVV10, dimers' binding on metals had a median error of 47% (0.09 eV; always guessing the measured median gives 34%), too strong in 6 of 14, with the right sign in 10 of 11 changes over 0.1 eV. Lone atoms' binding, nearly all on metals, had a median error of 26% (0.53 eV; always guessing the measured median gives 15%), too strong in 21 of 26, with the right sign in 48 of 62 changes over 0.1 eV. Whether the flat cluster of six is the lower gave the observed wetting in 50 of 59 pairs, and wrongly said 'wets' in 9 and 'does not wet' in 0, while guessing that metals alone are wetted gets 50. No nitride, silica or passivated face was among these. A search of twice the effort from another seed, on 25 random pairs of this sort, ended over 0.1 eV lower for 8 of 129 structures and as much higher for 1 (by at most 1.2 eV, or 11% of that one's binding against free atoms). It found 6 forms that the first hadn't, and missed 3. With a denser mesh (and a metal one layer thicker) or a wider sheet, the binding per atom of 12 clusters of four against free atoms moved by at most 0.09 eV (2%). Heaped less flat moved by at most 0.11 eV (10% of its mean size), but for one case whose new search missed the lowest heap, by 2.0 eV.", "doubts": ["Some of these results are doubtful; see the notes after them."], "energies_eV": {"heaped less flat, for the whole cluster (positive if flat is lower)": {"PBEsol": 2.65, "r²SCAN+rVV10": 2.63, "RPBE": 2.06}, "binding per atom, against lone adatoms": {"PBEsol": 0.05, "r²SCAN+rVV10": 0.06, "RPBE": -0.01}, "binding of the last atom, against a lone adatom": {"PBEsol": 0.09, "r²SCAN+rVV10": 0.12, "RPBE": -0.02}, "energy per atom over the bulk metal": {"PBEsol": -0.84, "r²SCAN+rVV10": -0.78, "RPBE": -1.12}, "binding per atom, against free atoms": {"PBEsol": 4.57, "r²SCAN+rVV10": 4.59, "RPBE": 3.58}}, "agreement_on_the_sign": {"heaped less flat, for the whole cluster (positive if flat is lower)": "all 3 methods agree", "binding per atom, against lone adatoms": "too close to tell, as a value is within 0.04 eV of zero"}, "structures_in_PBEsol": {"surface_cell_ang": [[10.35, 0.0], [-5.17, 8.96]], "flat": {"shape": "a line", "raised_atoms": 0, "distances_between_neighbours_ang": [2.93], "each_atom's_nearest_in_the_slab_ang": ["Ti 2.64, Ti 2.65, Ti 2.68", "Ti 2.64, Ti 2.65, Ti 2.67"], "heights_over_the_clean_slab's_highest_atom_but_H_ang": [2.01, 2.01], "largest_move_of_a_slab_atom_but_H_ang": 0.02, "bader_charge_e": -1.63, "atoms'_Hirshfeld_moments_muB": [0.1, 0.1], "moment_of_the_cell_muB": 4.8, "work_function_eV": 4.36, "binding_within_the_cluster_lifted_off_and_frozen_eV": 1.94, "binding_of_that_frozen_cluster_to_the_slab_eV": 7.2, "distance_to_its_periodic_image_ang": 7.9, "atoms_from_its_middle_ang": ["Au 1.27 0.73 0.00", "Au -1.27 -0.73 0.00"], "nearest_slab_atoms_ang": ["Ti -0.44 0.77 -2.01", "Ti -0.44 -2.25 -2.01", "Ti 2.17 -0.75 -2.01", "Ti -3.04 -0.74 -2.01", "Ti 2.16 2.26 -2.01"]}, "heaped": {"shape": "a line", "raised_atoms": 1, "distances_between_neighbours_ang": [2.52], "each_atom's_nearest_in_the_slab_ang": ["Ti 4.79", "Ti 2.63, Ti 2.63, Ti 2.65"], "heights_over_the_clean_slab's_highest_atom_but_H_ang": [4.54, 2.03], "largest_move_of_a_slab_atom_but_H_ang": 0.03, "bader_charge_e": -1.13, "atoms'_Hirshfeld_moments_muB": [0.0, 0.1], "moment_of_the_cell_muB": 5.9, "work_function_eV": 5.27, "binding_within_the_cluster_lifted_off_and_frozen_eV": 2.6, "binding_of_that_frozen_cluster_to_the_slab_eV": 3.88, "distance_to_its_periodic_image_ang": 10.3, "atoms_from_its_middle_ang": ["Au -0.02 0.08 1.26", "Au 0.02 -0.08 -1.26"], "nearest_slab_atoms_ang": ["Ti -1.66 -0.11 -3.27", "Ti 0.89 1.37 -3.27", "Ti 0.89 -1.58 -3.27"]}}, "lone_adatom": {"binding_against_the_free_atom_eV": {"PBEsol": 4.52, "r²SCAN+rVV10": 4.54, "RPBE": 3.59}, "in_PBEsol": {"each_atom's_nearest_in_the_slab_ang": ["Ti 2.64, Ti 2.64, Ti 2.64"], "heights_over_the_clean_slab's_highest_atom_but_H_ang": [1.99], "largest_move_of_a_slab_atom_but_H_ang": 0.02, "bader_charge_e": -0.86, "atoms'_Hirshfeld_moments_muB": [0.1], "moment_of_the_cell_muB": 5.7, "work_function_eV": 4.45}}, "free_atom's_unpaired_electrons": {"PBEsol": 1.0, "r²SCAN+rVV10": 1.0, "RPBE": 1.0}, "bulk_metal_cohesive_energy_eV": {"PBEsol": 3.73, "r²SCAN+rVV10": 3.82, "RPBE": 2.46}, "clean_slab_in_PBEsol": {"work_function_eV": 4.6}, "notes_on_the_results": {"doubts": ["The program questioned the state or energy of the lone adatom in PBEsol (unconfirmed_state), the lone adatom in RPBE (unconfirmed_state), the flat cluster in PBEsol (unconfirmed_state), the flat cluster in r²SCAN+rVV10 (unconfirmed_state), the flat cluster in RPBE (unconfirmed_state), the heaped cluster in PBEsol (unconfirmed_state) and the heaped cluster in r²SCAN+rVV10 (unconfirmed_state).", "The clean slab is magnetic in PBEsol, r²SCAN+rVV10 and RPBE, which may be an artefact, and the energies there include whatever of that magnetism the metal quenches."]}, "run_times": ["relaxations with a learned potential, and not DFT, 5 runs (97 to 98 atoms): 1 to 9 s each on one shared H100.", "search for a cluster's structures on the learned potential PET-MAD-S v1.6.0, 2 runs (97 to 98 atoms): 169 to 318 s each on 8 vCPUs (AMD EPYC).", "search for a cluster's structures on the learned potential PET-OMat-S v1.0.0, 2 runs (97 to 98 atoms): 157 to 458 s each on 8 vCPUs (AMD EPYC).", "PBEsol points of a first look at a cluster, in the DFT code, 5 runs (97 to 98 atoms): 101 to 125 s each on 16 vCPUs (AMD EPYC).", "PBEsol points of a first look at a cluster (first steps chosen on PET-MAD-S v1.6.0, corrected to them), in the DFT code, 3 runs (97 to 98 atoms): 123 to 137 s each on 16 vCPUs (AMD EPYC).", "PBEsol points of a first look at a cluster (first steps chosen on PET-OMat-S v1.0.0, corrected to them), in the DFT code, 10 runs (97 to 98 atoms): 110 to 207 s each on 16 vCPUs (AMD EPYC).", "PBEsol points that relax a cluster, in the DFT code (98 atoms): 72 s on 16 vCPUs (AMD EPYC).", "PBEsol points that relax a cluster (first steps chosen on PET-OMat-S v1.0.0, corrected to them), in the DFT code, 4 runs (97 to 98 atoms): 113 to 873 s each on 16 vCPUs (AMD EPYC, Intel Xeon).", "PBEsol points that relax a cluster, with the search for lower states (first steps chosen on PET-OMat-S v1.0.0, corrected to them), in the DFT code, 5 runs (97 to 98 atoms): 368 to 840 s each on 32 vCPUs (AMD EPYC, Intel Xeon).", "r²SCAN+rVV10 points that relax a cluster, with the search for lower states (first steps chosen on PET-OMat-S v1.0.0, corrected to them), in the DFT code, 3 runs (97 to 98 atoms): 1,392 to 1,612 s each on 32 vCPUs (AMD EPYC).", "RPBE points that relax a cluster, with the search for lower states (first steps chosen on PET-OMat-S v1.0.0, corrected to them), in the DFT code, 3 runs (97 to 98 atoms): 502 to 842 s each on 32 vCPUs (AMD EPYC).", "PBEsol single points of a cluster lifted off its slab, with the search for lower states, in the DFT code, 2 runs (2 atoms): 10 to 16 s each on 8 vCPUs (AMD EPYC).", "r²SCAN+rVV10 relaxation of a clean slab (96 atoms): 1,530 s on 16 vCPUs (AMD EPYC).", "PBEsol relaxation of a clean slab, 2 runs (96 atoms): 63 to 603 s each on 16 vCPUs (AMD EPYC).", "test of whether clusters break a slab's bonds, on the learned potential PET-MAD-S v1.6.0 (100 atoms): 133 s on 4 vCPUs (AMD EPYC).", "test of whether clusters break a slab's bonds, on the learned potential PET-OMat-S v1.0.0 (100 atoms): 126 s on 4 vCPUs (AMD EPYC).", "drawing of a cluster's random starts, 14 runs (97 to 102 atoms): 1 to 3 s each on 4 vCPUs (AMD EPYC).", "RPBE relaxation of a clean slab, 2 runs (96 atoms): 60 to 536 s each on 16 vCPUs (AMD EPYC).", "PBEsol single point of a clean slab, with the search for lower states, in the DFT code (96 atoms): 667 s on 16 vCPUs (AMD EPYC).", "PBEsol states of a free atom in the DFT code (1 atoms): 11 s on 8 vCPUs (AMD EPYC).", "PBEsol relaxation of a bulk metal in the DFT code (1 atoms): 8 s on 8 vCPUs (AMD EPYC).", "r²SCAN+rVV10 single point of a clean slab, with the search for lower states, in the DFT code (96 atoms): 1,490 s on 16 vCPUs (AMD EPYC).", "r²SCAN+rVV10 states of a free atom in the DFT code (1 atoms): 41 s on 8 vCPUs (AMD EPYC).", "r²SCAN+rVV10 relaxation of a bulk metal in the DFT code (1 atoms): 11 s on 8 vCPUs (AMD EPYC).", "RPBE single point of a clean slab, with the search for lower states, in the DFT code (96 atoms): 552 s on 16 vCPUs (AMD EPYC).", "RPBE states of a free atom in the DFT code (1 atoms): 12 s on 8 vCPUs (AMD EPYC).", "RPBE relaxation of a bulk metal in the DFT code (1 atoms): 10 s on 8 vCPUs (AMD EPYC)."]}